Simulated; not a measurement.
{"reaction": "Al(CH3)2Cl + (CH3)2NNH2 → Al(CH3N(CH3)NH)(CH3)Cl + CH4", "what": "Protolysis in the gas: the CH3N(CH3)NH of (CH3)2NNH2 takes the place of CH3 on Al, and that leaves with its H.", "about": "One reaction of two uncharged molecules in the gas. The first is a precursor for atomic layer or chemical vapour deposition, a fragment of one or the product of its earlier exchanges, and the other a co-reactant, etchant, by-product or radical that it may meet. Such reactions run where doses overlap, and are only analogues of those on a surface. The reaction was listed by rule, so the same pair may react faster in another way, and its molecules may never have been made. Each is taken as a monomer, though some, such as BH3 and many of Al's, dimerise. Formulas show which atoms are joined, and no multiple bonds.", "method": {"program": "PySCF 2.15.1, in Gaussian basis sets with density fitting. Elements beyond Kr have scalar-relativistic core potentials, and lighter ones no relativity.", "search": "The learned potential OrbMol-v2 searched each molecule's shapes, conformers and spins. It sought the path from random guesses with the bonds half made, and by drawing the free molecules together, and followed each saddle down on both sides. Isomers of one complex are taken to interconvert freely.", "structures": "The lowest few forms of each molecule and the lowest path's saddles were relaxed in ωB97X-D3(BJ), in def2-TZVP with def2-SVP on C and H. So were that path's intermediates, and the reactants' complex and the deepest one where the potential binds them by over 34 kJ/mol, in one whole spin. That functional also gave the harmonic vibrations (by finite differences), the dipoles, the Mayer bond orders and the Hirshfeld charges, whose free atoms are spherical, spin-restricted Hartree–Fock ones.", "energies": "Single points on those structures in def2-TZVPD, with no counterpoise correction. ωB97M-V is the main method, and each molecule has the spin that is lowest in it. Open shells are unrestricted, and so is a singlet saddle, pair's complex or molecule with a partly filled d shell, where ωB97X-D3(BJ) finds that lower. Those states were tested for stability only in that functional, from which the others start. The d⁰ molecules of Cr, Ru and Os were tested too, unless a doubt says otherwise, but are taken as open shells only where all four functionals prefer that by 8 kJ/mol or more, since exact exchange favours it. Other singlet molecules are restricted and untested. r²SCAN has no exact exchange, and usually puts barriers too low. Spin–orbit coupling is left out, but for the levels of free O, OH and halogen atoms, which are from separate first-order PBE0 runs in our DFT code.", "CCSD(T)": "On restricted Hartree–Fock orbitals with a frozen core, in def2-TZVPP, plus MP2's change on going to def2-QZVPP. It isn't extrapolated to a complete basis. Transition metals' outer s and p shells, and the d shells of Ga to Br and In to I, are correlated in these valence bases with no counterpoise correction, which overbinds their saddles and complexes (by up to 26 kJ/mol, or 39%, in a few tests in MP2).", "thermal_terms": "Ideal gases at 1 bar, of rigid rotors with unscaled harmonic vibrations, each in one conformer. The entropy of modes under about 100 cm⁻¹ is damped by Grimme's formula. All the methods share these terms.", "rates": "Transition-state theory from the free reactants over each saddle, with Eckart's tunnelling. That is in series with their meeting, as hard spheres 5 Å across, and with the products' parting, by detailed balance with such a meeting (or for a single product, with its falling apart at kT/h). They're forward rates, in the limit of high pressure, with any complex in a steady state. An error of 10 kJ/mol changes one eightfold at 300 °C. The shared entropies' error can be tenfold too, and isn't in the spread."}, "known_errors": ["Against measurements on small molecules, ωB97M-V missed three of our five marks. Its reaction enthalpies are off by 7 kJ/mol on average (8%) in 27 cases with no transition metal, which passed, and by 20 (24%) in 14 with one, which missed. Its 16 rates of abstraction are off threefold on average, which passed. Its 12 other rates are off twentyfold, and their changes between like cases by 106%, which missed. The worst are its only two of transition metals: Ti(NMe2)4 with NH3 is ten million times too slow, for no known reason, and Fe(CO)4 with H2, which changes spin, 20,000 times too fast. Its 20 activation energies are off by 7 kJ/mol (42%), which missed. In that order CCSD(T), which lacks that Ti case, is off by 6%, 16%, elevenfold, eightfold and 21%. Four more cases have no calculated rate. Nearly all the rates are of silanes and germanes, and none is of Mo, W, Ru, Rh or Ir, nor of an exchange between centres, a silylation, an addition to an oxo or a transfer of O.", "In 47 random cases with a rate, most of them small, a separate search from other random starts gave one over ten times higher in 1 (2%), by 300,000 times, and over ten times lower in 2.", "DFT refines only the potential's lowest saddle for a stage, unless that fails. "], "molecules": {"Al(CH3)2Cl": {"spin": "singlet", "reacting_bonds": ["Al–C 1.94 Å, order 1.10"], "charges_e": ["Al +0.58"], "dipole_D": 2.18, "symmetry_number": 2}, "(CH3)2NNH2": {"spin": "singlet", "reacting_bonds": ["H–N 1.01 Å, order 0.99"], "dipole_D": 1.7, "symmetry_number": 1}, "Al(CH3N(CH3)NH)(CH3)Cl": {"spin": "singlet", "reacting_bonds": ["Al–N 1.82 Å, order 0.92; summed over that group's 2 donor atoms, 1.43"], "charges_e": ["Al +0.49"], "dipole_D": 3.79, "symmetry_number": 1}, "CH4": {"spin": "singlet", "reacting_bonds": ["H–C 1.10 Å, order 1.00"], "dipole_D": 0.0, "symmetry_number": 12}}, "reaction_enthalpy_at_298_K_kJ_mol": {"ωB97M-V": -110.8, "PW6B95-D3(BJ)": -114.3, "PBE0-D3(BJ)": -106.5, "r²SCAN-D4": -116.0, "CCSD(T)": -117.4, "range": "10.9 kJ/mol, 10% of their mean size", "signs": "agree"}, "of_which_zero_point_kJ_mol": -1.5, "reaction_entropy_at_298_K_J_mol_K": -47.6, "ωB97M-V_reaction_free_energy_at_1_bar_kJ_mol": {"100 °C": -93.1, "200 °C": -88.6, "300 °C": -84.1, "400 °C": -79.7}, "paths": [{"whole_spin": "singlet", "tries": 128, "path": "The lowest found. A lower one may exist.", "stages": [{"saddle_between": "the reactants' complex and the products' complex, by descents on the potential, whose saddle is like this one", "imaginary_mode_cm-1": "1490i", "enthalpy_over_the_free_reactants_at_298_K_kJ_mol": {"ωB97M-V": 10.3, "PW6B95-D3(BJ)": 10.0, "PBE0-D3(BJ)": -2.8, "r²SCAN-D4": -11.0, "CCSD(T)": 10.9, "range": "21.9 kJ/mol, 243% of their mean size", "signs": "differ"}, "of_which_zero_point_kJ_mol": -4.9, "entropy_at_298_K_J_mol_K": -187.3, "parting": ["Al–C 2.14 Å, order 0.62", "H–N 1.35 Å, order 0.35"], "forming": ["Al–N 1.90 Å, order 0.68; summed over that group's 2 donor atoms, 0.73", "H–C 1.42 Å, order 0.45"], "other_bonds_between_the_two": ["Al–H 1.78 Å, order 0.18"], "charge_on_the_first_reactants_atoms_e": -0.06, "structure_Å": "Al 0.00 0.00 0.00; C 1.26 -0.56 1.36; H 0.87 -1.42 1.94; H 1.47 0.24 2.08; H 2.22 -0.87 0.91; C -0.34 -1.52 -1.47; H -0.81 -2.04 -0.61; H 0.52 -2.12 -1.77; H -1.11 -1.55 -2.26; Cl -1.93 0.72 0.56; C 2.20 1.08 -3.20; H 1.67 0.27 -3.73; H 3.28 0.99 -3.39; H 1.85 2.05 -3.61; N 1.95 0.97 -1.77; C 2.67 1.98 -1.00; H 2.36 3.01 -1.28; H 2.48 1.83 0.07; H 3.75 1.87 -1.18; N 0.56 1.03 -1.50; H 0.04 -0.19 -1.77; H 0.12 1.90 -1.82"}], "lowest_complexes_found": [{"what": "the reactants' complex", "enthalpy_over_the_free_reactants_at_298_K_kJ_mol": {"ωB97M-V": -133.3, "PW6B95-D3(BJ)": -128.7, "PBE0-D3(BJ)": -130.3, "r²SCAN-D4": -133.6, "range": "4.9 kJ/mol, 4% of their mean size", "signs": "agree"}, "entropy_at_298_K_J_mol_K": -188.3, "parting": ["Al–C 1.96 Å, order 1.07", "H–N 1.02 Å, order 0.96"], "forming": ["Al–N 2.04 Å, order 0.51; summed over that group's 2 donor atoms, 0.56", "H–C 2.91 Å, order 0.00"], "charge_on_the_first_reactants_atoms_e": -0.32}]}], "rates": {"°C": [100, 200, 300, 400], "log10_rate_constant_cm3_per_molecule_and_s": {"ωB97M-V": [-17.2, -16.9, -16.7, -16.5], "PW6B95-D3(BJ)": [-17.2, -16.9, -16.6, -16.4], "PBE0-D3(BJ)": [-15.8, -15.8, -15.7, -15.6], "r²SCAN-D4": [-14.7, -14.9, -14.9, -15.0], "CCSD(T)": [-17.3, -17.0, -16.7, -16.5], "range": [2.6, 2.1, 1.8, 1.5]}, "ωB97M-V_log10_chance_per_collision": [-7.8, -7.5, -7.3, -7.2], "ωB97M-V_limited_at_300_°C_by": "a saddle", "ωB97M-V_tunnelling_factor_at_the_highest_saddle": [2.9, 2.0, 1.6, 1.4]}, "run_times": ["search over shapes, conformers and spins, with the learned potential OrbMol-v2, 4 runs (5 to 17 atoms): 9 to 65 s each on 4 vCPUs (AMD EPYC, Intel Xeon).", "ωB97X-D3(BJ) relaxations and vibrations, and single points in four functionals, in PySCF, 3 runs (5 to 12 atoms): 15 to 291 s each on 4 vCPUs (AMD EPYC).", "ωB97X-D3(BJ) relaxations and vibrations, and single points in four functionals, in PySCF (17 atoms): 1,045 s on 8 vCPUs (AMD EPYC).", "search for a reaction's path, with the learned potential OrbMol-v2, 2 runs (22 atoms): 705 to 875 s each on 16 vCPUs (AMD EPYC).", "ωB97X-D3(BJ) saddle search and vibrations, and single points in four functionals, in PySCF (22 atoms): 1,192 s on 8 vCPUs (AMD EPYC).", "ωB97X-D3(BJ) relaxation of a complex, its vibrations, and single points in four functionals, in PySCF (22 atoms): 2,221 s on 8 vCPUs (AMD EPYC).", "CCSD(T) in a triple-zeta basis, and MP2 in that and a quadruple-zeta one, in PySCF (22 atoms): 4,151 s on 32 vCPUs (AMD EPYC).", "CCSD(T) in a triple-zeta basis, and MP2 in that and a quadruple-zeta one, in PySCF, 2 runs (10 to 12 atoms): 167 to 357 s each on 8 vCPUs (AMD EPYC).", "CCSD(T) in a triple-zeta basis, and MP2 in that and a quadruple-zeta one, in PySCF (17 atoms): 1,479 s on 16 vCPUs (AMD EPYC).", "CCSD(T) in a triple-zeta basis, and MP2 in that and a quadruple-zeta one, in PySCF (5 atoms): 7 s on 4 vCPUs (AMD EPYC)."]}